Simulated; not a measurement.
{"material": "amorphous Si₉₅Al₅ oxynitride with 23% N", "family": "silicate, aluminate and oxynitride glasses", "design": {"Al": 5, "Mg": 0, "Sr": 0, "La": 0, "Y": 0, "Sc": 0, "Ta": 0, "Ti": 0, "nitrogen": 23}, "nominal_atomic_percent": {"Si": 34.28, "Al": 1.8, "O": 49.22, "N": 14.7}, "method": "One small cell of this glass, which a learned potential quenched from the melt. r²SCAN in the DFT code relaxed the atoms without spin, in a cell whose volume the potential had set, and HSE06 was run on the result. A gap lies between a cell's highest filled and lowest empty levels at Γ, so tail and defect states count. The formation energy is from the elements' crystals and O₂ and N₂ molecules, with no correction. The quench is many orders of magnitude faster than any real melt's, and the glass has no hydrogen or pores, so a deposited film may be denser or lighter. This composition may crystallise, unmix or lose nitrogen when it is really melted.", "check_against_measurements": "None of these values has been checked against measurements.", "atoms_in_the_cell": {"Al": 2, "N": 12, "O": 39, "Si": 27}, "shows_crystalline_order": false, "formation_energy_ev_per_atom": -2.398, "r2scan_gap_ev": 4.328, "hse06_gap_ev": 5.406, "relaxation": {"converged": true, "steps": 5, "energy_change_ev": -0.089, "largest_force_left_ev_per_angstrom": 0.044}, "structure_from_the_learned_potential": {"cubic_cell_side_angstrom": 10.234, "positions_angstrom": {"Al": [[1.164, 1.111, 3.573], [7.994, 2.588, 0.816]], "N": [[10.151, 8.066, 7.899], [4.141, 0.61, 10.071], [1.484, 0.669, 8.539], [8.839, 8.976, 2.299], [6.219, 9.222, 1.209], [10.078, 2.878, 7.256], [5.122, 1.524, 5.22], [6.965, 6.471, 1.326], [6.878, 8.003, 3.724], [3.84, 10.074, 7.299], [4.718, 3.663, 9.323], [4.549, 8.601, 4.991]], "O": [[2.774, 0.825, 4.228], [0.81, 6.323, 5.6], [9.904, 9.586, 10.046], [6.508, 5.305, 4.069], [9.37, 0.316, 7.392], [4.79, 6.761, 2.734], [9.481, 8.199, 5.018], [2.802, 8.599, 9.388], [3.727, 3.208, 3.458], [7.045, 0.458, 3.573], [2.85, 2.326, 6.884], [0.855, 0.018, 2.247], [6.589, 6.911, 6.133], [8.936, 1.268, 1.239], [4.77, 1.067, 2.422], [0.77, 7.421, 3.089], [3.688, 8.979, 2.226], [5.149, 7.478, 9.632], [5.649, 4.511, 6.635], [2.908, 4.141, 1.124], [9.566, 6.492, 0.26], [1.293, 2.568, 2.622], [5.401, 1.949, 7.843], [6.784, 9.634, 5.971], [1.956, 3.459, 9.005], [0.103, 1.213, 4.98], [7.709, 7.695, 9.281], [1.686, 4.924, 3.402], [8.182, 4.654, 6.019], [1.788, 8.713, 6.071], [6.509, 2.009, 0.193], [8.453, 4.188, 1.174], [7.482, 3.612, 8.303], [8.886, 6.266, 2.916], [9.276, 5.556, 8.161], [3.746, 7.393, 7.311], [2.878, 7.038, 4.241], [7.874, 1.762, 5.801], [3.069, 5.872, 9.362]], "Si": [[8.844, 4.166, 7.447], [8.556, 5.793, 1.356], [6.528, 7.735, 0.217], [5.112, 1.981, 9.671], [0.395, 7.826, 6.193], [0.081, 9.777, 8.479], [3.148, 4.302, 9.764], [3.699, 7.294, 8.936], [7.222, 9.334, 2.66], [6.747, 5.344, 5.683], [6.371, 6.524, 2.955], [6.219, 8.27, 5.293], [4.657, 10.039, 1.389], [9.186, 6.997, 8.951], [4.195, 1.386, 6.671], [4.084, 1.645, 3.8], [1.486, 2.352, 7.896], [2.397, 3.705, 2.617], [9.765, 10.119, 1.371], [3.032, 10.134, 8.866], [3.954, 7.942, 3.484], [6.722, 0.82, 5.144], [9.457, 7.785, 3.382], [9.44, 1.519, 6.267], [3.422, 8.678, 6.331], [1.47, 6.338, 4.08], [5.864, 3.642, 7.981]]}}, "structure_relaxed_by_dft": {"cubic_cell_side_angstrom": 10.234, "positions_angstrom": {"Al": [[1.167, 1.119, 3.564], [7.975, 2.588, 0.869]], "N": [[10.164, 8.059, 7.913], [4.128, 0.616, 10.071], [1.473, 0.673, 8.534], [8.84, 8.972, 2.298], [6.215, 9.222, 1.212], [10.078, 2.874, 7.24], [5.126, 1.508, 5.212], [6.967, 6.475, 1.323], [6.873, 7.998, 3.728], [3.824, 10.071, 7.303], [4.702, 3.651, 9.292], [4.553, 8.598, 4.991]], "O": [[2.777, 0.847, 4.227], [0.823, 6.32, 5.596], [9.894, 9.597, 10.044], [6.498, 5.306, 4.059], [9.362, 0.307, 7.392], [4.785, 6.767, 2.721], [9.485, 8.199, 5.035], [2.786, 8.603, 9.377], [3.739, 3.215, 3.442], [7.059, 0.446, 3.574], [2.867, 2.323, 6.908], [0.863, 0.02, 2.235], [6.579, 6.908, 6.14], [8.931, 1.272, 1.264], [4.782, 1.076, 2.419], [0.765, 7.439, 3.111], [3.685, 9.004, 2.24], [5.144, 7.483, 9.635], [5.646, 4.493, 6.604], [2.913, 4.143, 1.117], [9.565, 6.485, 0.272], [1.31, 2.568, 2.607], [5.432, 1.923, 7.836], [6.813, 9.625, 5.969], [1.944, 3.465, 9.013], [0.109, 1.187, 4.987], [7.706, 7.692, 9.282], [1.691, 4.934, 3.393], [8.186, 4.678, 6.016], [1.787, 8.715, 6.092], [6.495, 2.016, 0.201], [8.449, 4.189, 1.188], [7.47, 3.635, 8.28], [8.891, 6.251, 2.938], [9.259, 5.553, 8.172], [3.762, 7.393, 7.315], [2.88, 7.051, 4.239], [7.877, 1.762, 5.797], [3.067, 5.879, 9.355]], "Si": [[8.85, 4.173, 7.433], [8.562, 5.797, 1.377], [6.526, 7.74, 0.22], [5.114, 1.967, 9.652], [0.399, 7.808, 6.197], [0.072, 9.781, 8.481], [3.143, 4.309, 9.764], [3.7, 7.301, 8.934], [7.223, 9.317, 2.66], [6.743, 5.349, 5.669], [6.362, 6.527, 2.947], [6.223, 8.27, 5.297], [4.66, 10.042, 1.405], [9.19, 6.996, 8.97], [4.194, 1.37, 6.661], [4.084, 1.657, 3.791], [1.485, 2.361, 7.901], [2.4, 3.707, 2.615], [9.77, 10.121, 1.377], [3.017, 10.138, 8.865], [3.954, 7.942, 3.475], [6.733, 0.806, 5.141], [9.446, 7.781, 3.399], [9.442, 1.497, 6.259], [3.424, 8.669, 6.328], [1.476, 6.344, 4.074], [5.856, 3.636, 7.951]]}}, "run_times": ["a learned potential's quench at 7 K/ps in LAMMPS, 4 melts to a run, 4 runs (399 to 402 atoms): 4,687 to 5,876 s each on 4 vCPUs (AMD EPYC).", "a learned potential's quench of 6 small cells in LAMMPS (80 atoms): 298 s on 4 vCPUs (AMD EPYC).", "r²SCAN relaxation, 6 runs (78 to 80 atoms): 17 to 50 s each on 16 vCPUs (AMD EPYC, Intel Xeon).", "r²SCAN single point, 6 runs (78 to 80 atoms): 5 to 13 s each on 16 vCPUs (AMD EPYC, Intel Xeon).", "HSE06 single point, 6 runs (78 to 80 atoms): 14 to 25 s each on 16 vCPUs (AMD EPYC, Intel Xeon)."]}